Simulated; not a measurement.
{"formula": "Gd3Si6N11", "space_group": "P4bm", "property": "Bader charges", "method": {"name": "r²SCAN, with Bader's analysis of the density", "program": "our DFT code", "known_error": "In our tests on over 100 crystals, our DFT code's and VASP's mean charges of an element differed by 0.01 e in the median, and by about 0.3 e at most, in perchlorates, where our DFT code's match a calculation with all the electrons."}, "notes": ["Sites are numbered by element in the order of the structure's list, and are given only where an element's atoms differ by 0.05 e or more.", "A Bader charge is not an oxidation state: in a salt it's usually smaller, and in an alloy it also counts how the atoms share the space.", "Our own script averages the atoms' charges, and gives any maximum of the density on a bond between two like atoms of a non-metal or metalloid to those atoms.", "The remaining notes are on the crystal's structure and ground state.", "The gap in r²SCAN is typically 20 to 30% too narrow, by our tests.", "r²SCAN can choose the wrong magnetic order, or give one to a crystal that really has none."], "caution": "The crystal's structure or ground state is in some doubt; see the notes after the results.", "values": {"mean_charges_e": {"Gd": 2.03, "Si": 3.19, "N": -2.29}, "charges_of_unlike_sites_e": {"N1": -2.32, "N2": -2.39, "N3": -2.27, "N4": -2.26}, "mean_basin_volumes_Å3": {"Gd": 15.4, "Si": 3.1, "N": 16.0}}, "structure": {"cell": {"a": 9.958, "c": 4.852}, "sites": [["Gd", "2a", 0, 0, 0], ["Gd", "4c", 0.1822, 0.6822, 0.0134], ["Si", "4c", 0.3815, 0.8815, 0.0644], ["Si", "8d", 0.0794, 0.2087, 0.5527], ["N", "2b", 0.5, 0, 0.0953], ["N", "4c", 0.3476, 0.8476, 0.7165], ["N", "8d", 0.078, 0.2256, 0.1987], ["N", "8d", 0.0796, 0.8194, 0.6714]], "relaxed_in": "r²SCAN", "starting_structure": "a guess, made by putting other elements into another crystal's structure, and relaxing or resizing it with learned potentials"}, "ground_state": {"method": "r²SCAN", "program": "our DFT code", "energy_above_hull_meV_per_atom": 0, "magnetic_order": "ferrimagnetic", "kind_of_order_is_decided_in_this_method": false}, "notes_on_the_results": {"notes": ["The remaining notes are on the crystal's structure and ground state.", "The magnetic order is undecided, since the lowest states are too close to rank with confidence.", "The gap depends on the order: in r²SCAN and on the same k-points, another state, with opposed spins and no net moment, has a gap that is 0.09 eV wider."]}, "run_times": {"this_property": ["Our DFT code, r²SCAN single point with Bader charges (40 atoms, 108 k-points, spin-polarised): 5.1 min on 16 vCPUs (Intel Xeon)."]}}